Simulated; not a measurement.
{"series": "Core-level shifts of the host's atoms around an interstitial guest next to an interstitial H in 4H-SiC", "what_changes": "the guest and the charge, and with them at times the shape or the kind of site", "about": "These values are gathered from the members' own records, and the series may have further members that aren't given here. A pair of members is compared in the methods that have both. The methods disagree on it if two put it in opposite orders, each by more than any stated margin, and it's otherwise too close to tell if one is within that margin. Signs are counted likewise. A percentage is null where the mean size is within the margin. Agreement between methods doesn't show that they're right.", "quantities": [{"quantity": "the C 1s shift of any C that is bonded to H, or else of the defect's own C, or else of the one whose bonds it changes most, or if our count of bonds finds none, of the one within 5.5 Å that has the largest initial-state shift, against its own site in the perfect crystal (or, if it's on none, the mean of the sites), in eV", "methods_and_checks": ["Each is a ΔSCF shift in VASP, with a whole core hole, on r²SCAN's structure in a cell of 160 sites, and is positive for a higher binding energy. A small v is a vacancy. This method missed its lab check: r²SCAN's shifts of hosts' atoms were a mean 56% off those measured for the same bonds at surfaces, at interfaces and in films, mostly too large at charged defects and too small at neutral ones, and its shifts of guests were 89% off. That of Si–H in silicon had the wrong sign, and no metal's line was checked."], "members": [{"member": "H_i–H_i(0)", "note": "The C is on or near a site of its own, 2.0 Å from the nearest part of the defect, and has 4 Si at 1.87 to 1.92 Å. It was chosen for its initial-state shift.", "r²SCAN": 0.06, "HSE06": 0.07, "PBEsol": 0.07}, {"member": "H_i–N_i(0)", "note": "The C is on or near a site of its own, 1.1 Å from the nearest part of the defect, and has 1 H at 1.09 Å, 1 N at 1.41 Å and 2 Si at 1.81 Å. The site of C that holds C and N is of kind 1 of 2, which has 4 Si at 1.88 to 1.90 Å in the perfect crystal. Another C's initial-state shift in r²SCAN is the other way, -0.37 eV against this one's +0.36.", "r²SCAN": 0.73, "HSE06": 0.67, "PBEsol": 0.66}, {"member": "H_i–O_i(+1)", "note": "The C is on or near a site of its own, 1.1 Å from the nearest part of the defect, and has 1 H at 1.09 Å, 1 O at 1.42 Å and 2 Si at 1.83 to 1.84 Å. The site of C that holds C and O is of kind 1 of 2, which has 4 Si at 1.88 to 1.90 Å in the perfect crystal.", "r²SCAN": 2.41, "HSE06": 2.39, "PBEsol": 2.24}, {"member": "H_i–O_i(-1)", "note": "The C is on or near a site of its own, 1.4 Å from the nearest part of the defect, and has 1 O at 1.41 Å and 3 Si at 1.85 to 1.86 Å. Another C's initial-state shift in r²SCAN is the other way, -1.09 eV against this one's +0.42.", "r²SCAN": 0.63, "HSE06": 0.61, "PBEsol": 0.61}], "agreement": {"margin": 0.1, "all methods": {"on_each_member's_sign": {"agree": 3, "disagree": 0, "too_close_to_tell": 1}, "on_each_pair's_order": {"agree": 5, "disagree": 0, "too_close_to_tell": 1}}, "HSE06 against r²SCAN": {"on_each_member's_sign": {"agree": 3, "disagree": 0, "too_close_to_tell": 1}, "on_each_pair's_order": {"agree": 5, "disagree": 0, "too_close_to_tell": 1}, "mean_difference": -0.0225, "mean_absolute_difference_as_percent_of_the_mean_size": 2.9, "mean_absolute_difference_in_changes_between_members_as_percent_of_their_mean_size": 2.9}, "PBEsol against r²SCAN": {"on_each_member's_sign": {"agree": 3, "disagree": 0, "too_close_to_tell": 1}, "on_each_pair's_order": {"agree": 5, "disagree": 0, "too_close_to_tell": 1}, "mean_difference": -0.0625, "mean_absolute_difference_as_percent_of_the_mean_size": 7.0, "mean_absolute_difference_in_changes_between_members_as_percent_of_their_mean_size": 8.3}}}, {"quantity": "the Si 2p shift of the defect's own Si, or else of the one whose bonds it changes most, or if our count of bonds finds none, of the one within 5.5 Å that has the largest initial-state shift, against its own site in the perfect crystal (or, if it's on none, the mean of the sites), in eV", "methods_and_checks": ["Each is a ΔSCF shift in VASP, with a whole core hole, on r²SCAN's structure in a cell of 160 sites, and is positive for a higher binding energy. A small v is a vacancy. This method missed its lab check: r²SCAN's shifts of hosts' atoms were a mean 56% off those measured for the same bonds at surfaces, at interfaces and in films, mostly too large at charged defects and too small at neutral ones, and its shifts of guests were 89% off. That of Si–H in silicon had the wrong sign, and no metal's line was checked. In our tests on a few gas molecules, the frozen core of this PAW file for Si made Si 2p shifts about 10% larger than all-electron ΔSCF's in PySCF with bonds to F or Cl, and about 20% with bonds to O."], "members": [{"member": "H_i–H_i(0)", "note": "The Si is on or near a site of its own, 1.9 Å from the nearest part of the defect, and has 4 C at 1.87 to 1.92 Å. It was chosen for its initial-state shift.", "r²SCAN": 0.08, "HSE06": 0.08, "PBEsol": 0.07}, {"member": "H_i–N_i(0)", "note": "The Si is on or near a site of its own, 1.7 Å from the nearest part of the defect, and has 1 N at 1.69 Å and 3 C at 1.84 to 1.90 Å. The site of C that holds C and N is of kind 1 of 2, which has 4 Si at 1.88 to 1.90 Å in the perfect crystal.", "r²SCAN": 0.0, "HSE06": -0.01, "PBEsol": -0.03}, {"member": "H_i–O_i(+1)", "note": "The Si is on or near a site of its own, 1.7 Å from the nearest part of the defect, and has 1 O at 1.75 Å and 3 C at 1.82 to 1.86 Å. The site of C that holds C and O is of kind 1 of 2, which has 4 Si at 1.88 to 1.90 Å in the perfect crystal.", "r²SCAN": 1.33, "HSE06": 1.35, "PBEsol": 1.23}, {"member": "H_i–O_i(-1)", "note": "The Si is on or near a site of its own, 1.5 Å from the nearest part of the defect, and has 1 H at 1.51 Å, 1 O at 1.63 Å and 3 C at 1.87 to 1.91 Å.", "r²SCAN": -0.87, "HSE06": -0.91, "PBEsol": -0.87}], "agreement": {"margin": 0.1, "all methods": {"on_each_member's_sign": {"agree": 2, "disagree": 0, "too_close_to_tell": 2}, "on_each_pair's_order": {"agree": 5, "disagree": 0, "too_close_to_tell": 1}}, "HSE06 against r²SCAN": {"on_each_member's_sign": {"agree": 2, "disagree": 0, "too_close_to_tell": 2}, "on_each_pair's_order": {"agree": 5, "disagree": 0, "too_close_to_tell": 1}, "mean_difference": -0.0075, "mean_absolute_difference_as_percent_of_the_mean_size": 3.1, "mean_absolute_difference_in_changes_between_members_as_percent_of_their_mean_size": 2.8}, "PBEsol against r²SCAN": {"on_each_member's_sign": {"agree": 2, "disagree": 0, "too_close_to_tell": 2}, "on_each_pair's_order": {"agree": 5, "disagree": 0, "too_close_to_tell": 1}, "mean_difference": -0.035, "mean_absolute_difference_as_percent_of_the_mean_size": 6.1, "mean_absolute_difference_in_changes_between_members_as_percent_of_their_mean_size": 4.8}}}]}